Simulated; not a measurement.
{"series": "A film of wurtzite Al₀.₆₇Sc₀.₃₃N (0001), 8 cation planes thick, at the polar bulk's lattice, between two like electrodes, polarised upwards, with one added H atom in the layer of cation plane 3", "what_changes": "both electrodes", "about": "These values are gathered from the members' own records, and the series may have further members that aren't given here. A pair of members is compared in the methods that have both. The methods disagree on it if two put it in opposite orders, each by more than any stated margin, and it's otherwise too close to tell if one is within that margin. Signs are counted likewise. A percentage is null where the mean size is within the margin. Agreement between methods doesn't show that they're right.", "quantities": [{"quantity": "the energy to make the defect, in eV, against half of H₂", "methods_and_checks": ["Each is a shorted, periodic stack at 0 K, relaxed in r²SCAN+rVV10 in VASP from one domain, with interfaces that the learned potential PET-MAD proposed. The other methods are single points on that structure. The electrodes are strained onto the film, by amounts and in cells that can differ between members. An alloy is one ordered arrangement. A stack with an electrode of pure Fe, Co or Ni has collinear spin, and any other has no spin, even if it's magnetic. A defect can trade electrons with the electrodes, and a charged one is then a sheet of charge, which can cost more than a dilute one would. These energies have no measured values to be checked against. Faces of nearly the same energy can have very different barriers, and the search can miss a lower one. Between HfO₂, Hf₀.₅Zr₀.₅O₂ and ZrO₂ on one electrode, beyond the usual shift between those films, 30% of the barriers differed by over 0.25 eV (14% of their mean), and the worst by 2.5 eV, which can reverse the change on switching. So such a difference may come from the face that was found, and not from the film or electrode."], "members": [{"member": "Pt(111)", "note": "There is one in 55 Å², and the atom is 4.0 Å above the bottom cation plane. Its cell has 55 Å², with an electrode strained by up to 2%.", "r²SCAN+rVV10": 0.46, "PBEsol": 0.34, "LDA": 0.23, "RPBE": 0.56}, {"member": "Ti-ended TiN(111)", "note": "There is one in 55 Å², and the atom is 4.0 Å above the bottom cation plane. Its cell has 55 Å², with an electrode strained by up to 6%.", "r²SCAN+rVV10": 1.66, "PBEsol": 1.41, "LDA": 1.31, "RPBE": 1.65}], "agreement": {"margin": 0.05, "all methods": {"on_each_member's_sign": {"agree": 2, "disagree": 0}, "on_each_pair's_order": {"agree": 1, "disagree": 0}}, "PBEsol against r²SCAN+rVV10": {"on_each_member's_sign": {"agree": 2, "disagree": 0}, "on_each_pair's_order": {"agree": 1, "disagree": 0}, "mean_difference": -0.185, "mean_absolute_difference_as_percent_of_the_mean_size": 17.5, "mean_absolute_difference_in_changes_between_members_as_percent_of_their_mean_size": 10.8}, "LDA against r²SCAN+rVV10": {"on_each_member's_sign": {"agree": 2, "disagree": 0}, "on_each_pair's_order": {"agree": 1, "disagree": 0}, "mean_difference": -0.29, "mean_absolute_difference_as_percent_of_the_mean_size": 27.4, "mean_absolute_difference_in_changes_between_members_as_percent_of_their_mean_size": 10.0}, "RPBE against r²SCAN+rVV10": {"on_each_member's_sign": {"agree": 2, "disagree": 0}, "on_each_pair's_order": {"agree": 1, "disagree": 0}, "mean_difference": 0.045, "mean_absolute_difference_as_percent_of_the_mean_size": 5.2, "mean_absolute_difference_in_changes_between_members_as_percent_of_their_mean_size": 9.2}}}]}